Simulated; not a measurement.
{"formula": "Ba4YZn5", "space_group": "P4/mmm", "property": "plasma frequency and Fermi velocity", "method": {"name": "r²SCAN", "program": "The DFT code and BoltzTraP2 26.3.1", "known_error": "In our tests on 28 metals, its plasma frequencies missed the measured ones by 13% in the median and were mostly too high, most of all in the magnets Fe and FeSn, at 1.7 and 2.6 times the measured."}, "notes": ["BoltzTraP2 interpolated the bands from 1197 irreducible k-points. The sums over the Fermi surface are at 300 K, without spin–orbit coupling. The plasma frequency is Drude's, unscreened. All electrons are taken to have one mean free path λ, which isn't calculated. Correlations that make electrons heavier are left out."], "caution": "The crystal's structure or ground state is in some doubt; see the notes after the results.", "values": {"plasma_frequency_eV": 3.95, "rms_fermi_velocity_1e5_m_per_s": 5.09, "resistivity_times_mean_free_path_1e-16_ohm_m2": 16.7, "lowest_plasma_frequency_eV": 2.8, "highest_plasma_frequency_eV": 4.42, "resistivity_times_mean_free_path_along_best_axis_1e-16_ohm_m2": 13.3, "resistivity_times_mean_free_path_along_worst_axis_1e-16_ohm_m2": 35.1}, "structure": {"cell": {"a": 3.938, "c": 20.022}, "sites": [["Ba", "2g", 0, 0, 0.1853], ["Ba", "2g", 0, 0, 0.3954], ["Y", "1a", 0, 0, 0], ["Zn", "1d", 0.5, 0.5, 0.5], ["Zn", "2h", 0.5, 0.5, 0.0696], ["Zn", "2h", 0.5, 0.5, 0.2922]], "relaxed_in": "r²SCAN", "starting_structure": "a guess, made by putting other elements into a known structure and scaling its cell"}, "ground_state": {"method": "r²SCAN", "program": "dft", "energy_above_hull_meV_per_atom": 84, "magnetic_order": "none"}, "notes_on_the_results": {"notes": ["The plasma frequency is 4.42 eV in the ab plane and 2.80 along c, with a root mean square of 3.95. On their own k-mesh, these sums have 0.72 states per eV and atom at the Fermi level.", "The resistivity times λ is 13.3 × 10⁻¹⁶ Ω m² in the ab plane and 35.1 along c, with a harmonic mean of 16.7.", "The remaining notes are on the crystal's structure and ground state.", "The crystal's relaxation moved far from the starting structure."]}, "run_times": {"this_property": ["r²SCAN single point with band energies (10 atoms, 144 k-points, bands at 44 k-points): 21 s on 4 vCPUs (AMD EPYC).", "r²SCAN single point with band energies, 8 runs (10 atoms, 144 k-points): from 10 s (bands at 200 k-points) to 32 s (bands at 1,197 k-points) on 16 vCPUs, summing to 2.6 min.", "BoltzTraP2, band interpolation and Boltzmann transport, 5 runs (10 atoms, 11 bands): from 5 s (44 irreducible k-points) to 18 s (1,197 irreducible k-points) on 4 vCPUs (AMD EPYC), summing to 43 s.", "Together these used 45 vCPU-minutes."]}}